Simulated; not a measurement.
{"series": "Sn as a solute at steps", "what_changes": "the surface and its step", "about": "These values are gathered from the members' own records, and the series may have further members that aren't given here. A pair of members is compared in the methods that have both. The methods disagree on it if two put it in opposite orders, each by more than any stated margin, and it's otherwise too close to tell if one is within that margin. Signs are counted likewise. A percentage is null where the mean size is within the margin. Agreement between methods doesn't show that they're right.", "quantities": [{"quantity": "the binding to the step, in eV", "methods_and_checks": [{"for": ["the A step (close-packed, with a square microfacet) on Cu(111)", "the B step (close-packed, with a triangular microfacet) on Cu(111)", "the step along [011] on Cu(100)"], "about": "Single points in VASP on PBEsol's structures, each stretched to the method's own bulk lattice, at 0 K and with no reconstruction. The k-mesh is about 1.4 times as dense each way as our usual one. The method missed our check of whether guests gather at steps: r²SCAN+rVV10 matched 27 of 29 observations on our usual k-mesh, but so does always guessing steps. The cell's size is the largest numerical error that we found. In PBEsol tests of guests on Cu, Mo and Ru, terraces about 1.5 times as wide moved the binding by 0.01 to 0.12 eV, which is 5 to 40% of those over 0.1 eV."}, {"for": ["the A step (close-packed, with a square microfacet) on Ru(0001)", "the B step (close-packed, with a triangular microfacet) on Ir(111)", "the B step (close-packed, with a triangular microfacet) on Rh(111)", "the B step (close-packed, with a triangular microfacet) on Ru(0001)", "the step along [1-11] on Mo(110)", "the step along [1-11] on W(110)"], "about": "Single points in VASP on PBEsol's structures, each stretched to the method's own bulk lattice, at 0 K and with no reconstruction. The method missed our check of whether guests gather at steps: r²SCAN+rVV10 matched 27 of 29 observations on our usual k-mesh, but so does always guessing steps. The cell's size is the largest numerical error that we found. In PBEsol tests of guests on Cu, Mo and Ru, terraces about 1.5 times as wide moved the binding by 0.01 to 0.12 eV, which is 5 to 40% of those over 0.1 eV."}, {"for": ["the B step (close-packed, with a triangular microfacet) on fcc Co(111)"], "about": "Single points in VASP on PBEsol's structures, each stretched to the method's own bulk lattice, at 0 K and with no reconstruction. The method missed our check of whether guests gather at steps: r²SCAN+rVV10 matched 27 of 29 observations on our usual k-mesh, but so does always guessing steps. The cell's size is the largest numerical error that we found. In PBEsol tests of guests on Cu, Mo and Ru, terraces about 1.5 times as wide moved the binding by 0.01 to 0.12 eV, which is 5 to 40% of those over 0.1 eV. For cobalt, r²SCAN+rVV10 may be unreliable. Unlike PBEsol, RPBE and the LDA, it puts the fcc crystal below the hcp one in our runs, and its energies of steps on fcc Co(100) are 53 to 71% above PBEsol's."}], "members": [{"member": "the A step (close-packed, with a square microfacet) on Cu(111)", "note": "The binding is unusually sensitive to the k-mesh.", "r²SCAN+rVV10": 0.17, "PBEsol": 0.16, "RPBE": 0.13}, {"member": "the A step (close-packed, with a square microfacet) on Ru(0001)", "r²SCAN+rVV10": 0.35, "PBEsol": 0.39, "RPBE": 0.34}, {"member": "the B step (close-packed, with a triangular microfacet) on Cu(111)", "note": "The binding is unusually sensitive to the k-mesh.", "r²SCAN+rVV10": 0.2, "PBEsol": 0.19, "RPBE": 0.15}, {"member": "the B step (close-packed, with a triangular microfacet) on Ir(111)", "r²SCAN+rVV10": 0.78, "PBEsol": 0.82, "RPBE": 0.56}, {"member": "the B step (close-packed, with a triangular microfacet) on Rh(111)", "note": "This metal is nearly magnetic, and spin wasn't tried, so r²SCAN+rVV10's values may not be of its lowest state.", "r²SCAN+rVV10": 0.39, "PBEsol": 0.42, "RPBE": 0.34}, {"member": "the B step (close-packed, with a triangular microfacet) on Ru(0001)", "r²SCAN+rVV10": 0.34, "PBEsol": 0.37, "RPBE": 0.33}, {"member": "the B step (close-packed, with a triangular microfacet) on fcc Co(111)", "r²SCAN+rVV10": 0.45, "PBEsol": 0.39, "RPBE": 0.38}, {"member": "the step along [011] on Cu(100)", "r²SCAN+rVV10": 0.14, "PBEsol": 0.13, "RPBE": 0.12}, {"member": "the step along [1-11] on Mo(110)", "r²SCAN+rVV10": 0.25, "PBEsol": 0.22, "RPBE": 0.21}, {"member": "the step along [1-11] on W(110)", "note": "The guest that began in the foot moved by 1.2 Å, and so has largely left that site.", "r²SCAN+rVV10": 0.5, "PBEsol": 0.43, "RPBE": 0.46}], "agreement": {"margin": 0.05, "all methods": {"on_each_member's_sign": {"agree": 10, "disagree": 0}, "on_each_pair's_order": {"agree": 32, "disagree": 0, "too_close_to_tell": 13}}, "PBEsol against r²SCAN+rVV10": {"on_each_member's_sign": {"agree": 10, "disagree": 0}, "on_each_pair's_order": {"agree": 33, "disagree": 0, "too_close_to_tell": 12}, "mean_difference": -0.005, "mean_absolute_difference_as_percent_of_the_mean_size": 9.2, "mean_absolute_difference_in_changes_between_members_as_percent_of_their_mean_size": 21.6}, "RPBE against r²SCAN+rVV10": {"on_each_member's_sign": {"agree": 10, "disagree": 0}, "on_each_pair's_order": {"agree": 34, "disagree": 0, "too_close_to_tell": 11}, "mean_difference": -0.055, "mean_absolute_difference_as_percent_of_the_mean_size": 15.4, "mean_absolute_difference_in_changes_between_members_as_percent_of_their_mean_size": 25.5}}}, {"quantity": "the energy in the edge, relative to that in the terrace, in eV", "methods_and_checks": [{"for": ["the A step (close-packed, with a square microfacet) on Cu(111)", "the B step (close-packed, with a triangular microfacet) on Cu(111)", "the step along [011] on Cu(100)"], "about": "Single points in VASP on PBEsol's structures, each stretched to the method's own bulk lattice, at 0 K and with no reconstruction. The k-mesh is about 1.4 times as dense each way as our usual one. The method missed our check of whether guests gather at steps: r²SCAN+rVV10 matched 27 of 29 observations on our usual k-mesh, but so does always guessing steps. The cell's size is the largest numerical error that we found. In PBEsol tests of guests on Cu, Mo and Ru, terraces about 1.5 times as wide moved the binding by 0.01 to 0.12 eV, which is 5 to 40% of those over 0.1 eV."}, {"for": ["the A step (close-packed, with a square microfacet) on Ru(0001)", "the B step (close-packed, with a triangular microfacet) on Ir(111)", "the B step (close-packed, with a triangular microfacet) on Rh(111)", "the B step (close-packed, with a triangular microfacet) on Ru(0001)", "the step along [1-11] on Mo(110)", "the step along [1-11] on W(110)"], "about": "Single points in VASP on PBEsol's structures, each stretched to the method's own bulk lattice, at 0 K and with no reconstruction. The method missed our check of whether guests gather at steps: r²SCAN+rVV10 matched 27 of 29 observations on our usual k-mesh, but so does always guessing steps. The cell's size is the largest numerical error that we found. In PBEsol tests of guests on Cu, Mo and Ru, terraces about 1.5 times as wide moved the binding by 0.01 to 0.12 eV, which is 5 to 40% of those over 0.1 eV."}, {"for": ["the B step (close-packed, with a triangular microfacet) on fcc Co(111)"], "about": "Single points in VASP on PBEsol's structures, each stretched to the method's own bulk lattice, at 0 K and with no reconstruction. The method missed our check of whether guests gather at steps: r²SCAN+rVV10 matched 27 of 29 observations on our usual k-mesh, but so does always guessing steps. The cell's size is the largest numerical error that we found. In PBEsol tests of guests on Cu, Mo and Ru, terraces about 1.5 times as wide moved the binding by 0.01 to 0.12 eV, which is 5 to 40% of those over 0.1 eV. For cobalt, r²SCAN+rVV10 may be unreliable. Unlike PBEsol, RPBE and the LDA, it puts the fcc crystal below the hcp one in our runs, and its energies of steps on fcc Co(100) are 53 to 71% above PBEsol's."}], "members": [{"member": "the A step (close-packed, with a square microfacet) on Cu(111)", "note": "The binding is unusually sensitive to the k-mesh.", "r²SCAN+rVV10": -0.17, "PBEsol": -0.16, "RPBE": -0.13}, {"member": "the A step (close-packed, with a square microfacet) on Ru(0001)", "r²SCAN+rVV10": -0.35, "PBEsol": -0.39, "RPBE": -0.34}, {"member": "the B step (close-packed, with a triangular microfacet) on Cu(111)", "note": "The binding is unusually sensitive to the k-mesh.", "r²SCAN+rVV10": -0.2, "PBEsol": -0.19, "RPBE": -0.15}, {"member": "the B step (close-packed, with a triangular microfacet) on Ir(111)", "r²SCAN+rVV10": -0.84, "PBEsol": -0.87, "RPBE": -0.76}, {"member": "the B step (close-packed, with a triangular microfacet) on Rh(111)", "note": "This metal is nearly magnetic, and spin wasn't tried, so r²SCAN+rVV10's values may not be of its lowest state.", "r²SCAN+rVV10": -0.39, "PBEsol": -0.42, "RPBE": -0.34}, {"member": "the B step (close-packed, with a triangular microfacet) on Ru(0001)", "r²SCAN+rVV10": -0.34, "PBEsol": -0.37, "RPBE": -0.33}, {"member": "the B step (close-packed, with a triangular microfacet) on fcc Co(111)", "r²SCAN+rVV10": -0.45, "PBEsol": -0.39, "RPBE": -0.38}, {"member": "the step along [011] on Cu(100)", "r²SCAN+rVV10": -0.14, "PBEsol": -0.13, "RPBE": -0.12}, {"member": "the step along [1-11] on Mo(110)", "r²SCAN+rVV10": -0.25, "PBEsol": -0.22, "RPBE": -0.21}, {"member": "the step along [1-11] on W(110)", "note": "The guest that began in the foot moved by 1.2 Å, and so has largely left that site.", "r²SCAN+rVV10": -0.5, "PBEsol": -0.42, "RPBE": -0.43}], "agreement": {"margin": 0.05, "all methods": {"on_each_member's_sign": {"agree": 10, "disagree": 0}, "on_each_pair's_order": {"agree": 31, "disagree": 0, "too_close_to_tell": 14}}, "PBEsol against r²SCAN+rVV10": {"on_each_member's_sign": {"agree": 10, "disagree": 0}, "on_each_pair's_order": {"agree": 32, "disagree": 0, "too_close_to_tell": 13}, "mean_difference": 0.007, "mean_absolute_difference_as_percent_of_the_mean_size": 9.1, "mean_absolute_difference_in_changes_between_members_as_percent_of_their_mean_size": 20.7}, "RPBE against r²SCAN+rVV10": {"on_each_member's_sign": {"agree": 10, "disagree": 0}, "on_each_pair's_order": {"agree": 34, "disagree": 0, "too_close_to_tell": 11}, "mean_difference": 0.044, "mean_absolute_difference_as_percent_of_the_mean_size": 12.1, "mean_absolute_difference_in_changes_between_members_as_percent_of_their_mean_size": 13.0}}}, {"quantity": "the energy in the foot, relative to that in the terrace, in eV", "methods_and_checks": [{"for": ["the A step (close-packed, with a square microfacet) on Cu(111)", "the B step (close-packed, with a triangular microfacet) on Cu(111)", "the step along [011] on Cu(100)"], "about": "Single points in VASP on PBEsol's structures, each stretched to the method's own bulk lattice, at 0 K and with no reconstruction. The k-mesh is about 1.4 times as dense each way as our usual one. The method missed our check of whether guests gather at steps: r²SCAN+rVV10 matched 27 of 29 observations on our usual k-mesh, but so does always guessing steps. The cell's size is the largest numerical error that we found. In PBEsol tests of guests on Cu, Mo and Ru, terraces about 1.5 times as wide moved the binding by 0.01 to 0.12 eV, which is 5 to 40% of those over 0.1 eV."}, {"for": ["the A step (close-packed, with a square microfacet) on Ru(0001)", "the B step (close-packed, with a triangular microfacet) on Ir(111)", "the B step (close-packed, with a triangular microfacet) on Rh(111)", "the B step (close-packed, with a triangular microfacet) on Ru(0001)", "the step along [1-11] on Mo(110)", "the step along [1-11] on W(110)"], "about": "Single points in VASP on PBEsol's structures, each stretched to the method's own bulk lattice, at 0 K and with no reconstruction. The method missed our check of whether guests gather at steps: r²SCAN+rVV10 matched 27 of 29 observations on our usual k-mesh, but so does always guessing steps. The cell's size is the largest numerical error that we found. In PBEsol tests of guests on Cu, Mo and Ru, terraces about 1.5 times as wide moved the binding by 0.01 to 0.12 eV, which is 5 to 40% of those over 0.1 eV."}, {"for": ["the B step (close-packed, with a triangular microfacet) on fcc Co(111)"], "about": "Single points in VASP on PBEsol's structures, each stretched to the method's own bulk lattice, at 0 K and with no reconstruction. The method missed our check of whether guests gather at steps: r²SCAN+rVV10 matched 27 of 29 observations on our usual k-mesh, but so does always guessing steps. The cell's size is the largest numerical error that we found. In PBEsol tests of guests on Cu, Mo and Ru, terraces about 1.5 times as wide moved the binding by 0.01 to 0.12 eV, which is 5 to 40% of those over 0.1 eV. For cobalt, r²SCAN+rVV10 may be unreliable. Unlike PBEsol, RPBE and the LDA, it puts the fcc crystal below the hcp one in our runs, and its energies of steps on fcc Co(100) are 53 to 71% above PBEsol's."}], "members": [{"member": "the A step (close-packed, with a square microfacet) on Cu(111)", "note": "The binding is unusually sensitive to the k-mesh.", "r²SCAN+rVV10": 0.4, "PBEsol": 0.34, "RPBE": 0.32}, {"member": "the A step (close-packed, with a square microfacet) on Ru(0001)", "r²SCAN+rVV10": 0.8, "PBEsol": 0.79, "RPBE": 0.71}, {"member": "the B step (close-packed, with a triangular microfacet) on Cu(111)", "note": "The binding is unusually sensitive to the k-mesh.", "r²SCAN+rVV10": 0.91, "PBEsol": 0.81, "RPBE": 0.68}, {"member": "the B step (close-packed, with a triangular microfacet) on Ir(111)", "r²SCAN+rVV10": 1.3, "PBEsol": 1.34, "RPBE": 1.21}, {"member": "the B step (close-packed, with a triangular microfacet) on Rh(111)", "note": "This metal is nearly magnetic, and spin wasn't tried, so r²SCAN+rVV10's values may not be of its lowest state.", "r²SCAN+rVV10": 0.88, "PBEsol": 0.93, "RPBE": 0.76}, {"member": "the B step (close-packed, with a triangular microfacet) on Ru(0001)", "r²SCAN+rVV10": 1.6, "PBEsol": 1.61, "RPBE": 1.45}, {"member": "the B step (close-packed, with a triangular microfacet) on fcc Co(111)", "r²SCAN+rVV10": 1.6, "PBEsol": 1.45, "RPBE": 1.34}, {"member": "the step along [011] on Cu(100)", "r²SCAN+rVV10": 0.38, "PBEsol": 0.35, "RPBE": 0.29}, {"member": "the step along [1-11] on Mo(110)", "r²SCAN+rVV10": 1.37, "PBEsol": 1.3, "RPBE": 1.28}, {"member": "the step along [1-11] on W(110)", "note": "The guest that began in the foot moved by 1.2 Å, and so has largely left that site.", "r²SCAN+rVV10": 1.56, "PBEsol": 1.46, "RPBE": 1.39}], "agreement": {"margin": 0.05, "all methods": {"on_each_member's_sign": {"agree": 10, "disagree": 0}, "on_each_pair's_order": {"agree": 37, "disagree": 0, "too_close_to_tell": 8}}, "PBEsol against r²SCAN+rVV10": {"on_each_member's_sign": {"agree": 10, "disagree": 0}, "on_each_pair's_order": {"agree": 38, "disagree": 0, "too_close_to_tell": 7}, "mean_difference": -0.042, "mean_absolute_difference_as_percent_of_the_mean_size": 5.7, "mean_absolute_difference_in_changes_between_members_as_percent_of_their_mean_size": 14.1}, "RPBE against r²SCAN+rVV10": {"on_each_member's_sign": {"agree": 10, "disagree": 0}, "on_each_pair's_order": {"agree": 38, "disagree": 0, "too_close_to_tell": 7}, "mean_difference": -0.137, "mean_absolute_difference_as_percent_of_the_mean_size": 12.7, "mean_absolute_difference_in_changes_between_members_as_percent_of_their_mean_size": 12.8}}}, {"quantity": "the energy added against the step, relative to that in the terrace, in eV", "methods_and_checks": [{"for": ["the A step (close-packed, with a square microfacet) on Cu(111)", "the B step (close-packed, with a triangular microfacet) on Cu(111)", "the step along [011] on Cu(100)"], "about": "Single points in VASP on PBEsol's structures, each stretched to the method's own bulk lattice, at 0 K and with no reconstruction. The k-mesh is about 1.4 times as dense each way as our usual one. The method missed our check of whether guests gather at steps: r²SCAN+rVV10 matched 27 of 29 observations on our usual k-mesh, but so does always guessing steps. The cell's size is the largest numerical error that we found. In PBEsol tests of guests on Cu, Mo and Ru, terraces about 1.5 times as wide moved the binding by 0.01 to 0.12 eV, which is 5 to 40% of those over 0.1 eV."}, {"for": ["the A step (close-packed, with a square microfacet) on Ru(0001)", "the B step (close-packed, with a triangular microfacet) on Ir(111)", "the B step (close-packed, with a triangular microfacet) on Rh(111)", "the B step (close-packed, with a triangular microfacet) on Ru(0001)", "the step along [1-11] on Mo(110)", "the step along [1-11] on W(110)"], "about": "Single points in VASP on PBEsol's structures, each stretched to the method's own bulk lattice, at 0 K and with no reconstruction. The method missed our check of whether guests gather at steps: r²SCAN+rVV10 matched 27 of 29 observations on our usual k-mesh, but so does always guessing steps. The cell's size is the largest numerical error that we found. In PBEsol tests of guests on Cu, Mo and Ru, terraces about 1.5 times as wide moved the binding by 0.01 to 0.12 eV, which is 5 to 40% of those over 0.1 eV."}, {"for": ["the B step (close-packed, with a triangular microfacet) on fcc Co(111)"], "about": "Single points in VASP on PBEsol's structures, each stretched to the method's own bulk lattice, at 0 K and with no reconstruction. The method missed our check of whether guests gather at steps: r²SCAN+rVV10 matched 27 of 29 observations on our usual k-mesh, but so does always guessing steps. The cell's size is the largest numerical error that we found. In PBEsol tests of guests on Cu, Mo and Ru, terraces about 1.5 times as wide moved the binding by 0.01 to 0.12 eV, which is 5 to 40% of those over 0.1 eV. For cobalt, r²SCAN+rVV10 may be unreliable. Unlike PBEsol, RPBE and the LDA, it puts the fcc crystal below the hcp one in our runs, and its energies of steps on fcc Co(100) are 53 to 71% above PBEsol's."}], "members": [{"member": "the A step (close-packed, with a square microfacet) on Cu(111)", "note": "The binding is unusually sensitive to the k-mesh.", "r²SCAN+rVV10": 0.07, "PBEsol": 0.09, "RPBE": 0.08}, {"member": "the A step (close-packed, with a square microfacet) on Ru(0001)", "r²SCAN+rVV10": -0.32, "PBEsol": -0.34, "RPBE": -0.33}, {"member": "the B step (close-packed, with a triangular microfacet) on Cu(111)", "note": "The binding is unusually sensitive to the k-mesh.", "r²SCAN+rVV10": 0.1, "PBEsol": 0.12, "RPBE": 0.12}, {"member": "the B step (close-packed, with a triangular microfacet) on Ir(111)", "r²SCAN+rVV10": -0.75, "PBEsol": -0.79, "RPBE": -0.71}, {"member": "the B step (close-packed, with a triangular microfacet) on Rh(111)", "note": "This metal is nearly magnetic, and spin wasn't tried, so r²SCAN+rVV10's values may not be of its lowest state.", "r²SCAN+rVV10": -0.13, "PBEsol": -0.16, "RPBE": -0.12}, {"member": "the B step (close-packed, with a triangular microfacet) on Ru(0001)", "r²SCAN+rVV10": 0.07, "PBEsol": 0.0, "RPBE": 0.0}, {"member": "the B step (close-packed, with a triangular microfacet) on fcc Co(111)", "r²SCAN+rVV10": -0.06, "PBEsol": -0.04, "RPBE": -0.06}, {"member": "the step along [011] on Cu(100)", "r²SCAN+rVV10": 0.09, "PBEsol": 0.12, "RPBE": 0.06}, {"member": "the step along [1-11] on Mo(110)", "r²SCAN+rVV10": -0.03, "PBEsol": -0.03, "RPBE": -0.07}, {"member": "the step along [1-11] on W(110)", "note": "The guest that began in the foot moved by 1.2 Å, and so has largely left that site.", "r²SCAN+rVV10": -0.46, "PBEsol": -0.43, "RPBE": -0.46}], "agreement": {"margin": 0.05, "all methods": {"on_each_member's_sign": {"agree": 7, "disagree": 0, "too_close_to_tell": 3}, "on_each_pair's_order": {"agree": 35, "disagree": 0, "too_close_to_tell": 10}}, "PBEsol against r²SCAN+rVV10": {"on_each_member's_sign": {"agree": 7, "disagree": 0, "too_close_to_tell": 3}, "on_each_pair's_order": {"agree": 36, "disagree": 0, "too_close_to_tell": 9}, "mean_difference": -0.004, "mean_absolute_difference_as_percent_of_the_mean_size": 13.5, "mean_absolute_difference_in_changes_between_members_as_percent_of_their_mean_size": 12.6}, "RPBE against r²SCAN+rVV10": {"on_each_member's_sign": {"agree": 8, "disagree": 0, "too_close_to_tell": 2}, "on_each_pair's_order": {"agree": 37, "disagree": 0, "too_close_to_tell": 8}, "mean_difference": -0.007, "mean_absolute_difference_as_percent_of_the_mean_size": 11.1, "mean_absolute_difference_in_changes_between_members_as_percent_of_their_mean_size": 11.9}}}, {"quantity": "the energy added on the terrace, relative to that in the terrace, in eV", "methods_and_checks": [{"for": ["the A step (close-packed, with a square microfacet) on Cu(111)", "the B step (close-packed, with a triangular microfacet) on Cu(111)", "the step along [011] on Cu(100)"], "about": "Single points in VASP on PBEsol's structures, each stretched to the method's own bulk lattice, at 0 K and with no reconstruction. The k-mesh is about 1.4 times as dense each way as our usual one. The method missed our check of whether guests gather at steps: r²SCAN+rVV10 matched 27 of 29 observations on our usual k-mesh, but so does always guessing steps. The cell's size is the largest numerical error that we found. In PBEsol tests of guests on Cu, Mo and Ru, terraces about 1.5 times as wide moved the binding by 0.01 to 0.12 eV, which is 5 to 40% of those over 0.1 eV."}, {"for": ["the A step (close-packed, with a square microfacet) on Ru(0001)", "the B step (close-packed, with a triangular microfacet) on Ir(111)", "the B step (close-packed, with a triangular microfacet) on Rh(111)", "the B step (close-packed, with a triangular microfacet) on Ru(0001)", "the step along [1-11] on Mo(110)", "the step along [1-11] on W(110)"], "about": "Single points in VASP on PBEsol's structures, each stretched to the method's own bulk lattice, at 0 K and with no reconstruction. The method missed our check of whether guests gather at steps: r²SCAN+rVV10 matched 27 of 29 observations on our usual k-mesh, but so does always guessing steps. The cell's size is the largest numerical error that we found. In PBEsol tests of guests on Cu, Mo and Ru, terraces about 1.5 times as wide moved the binding by 0.01 to 0.12 eV, which is 5 to 40% of those over 0.1 eV."}, {"for": ["the B step (close-packed, with a triangular microfacet) on fcc Co(111)"], "about": "Single points in VASP on PBEsol's structures, each stretched to the method's own bulk lattice, at 0 K and with no reconstruction. The method missed our check of whether guests gather at steps: r²SCAN+rVV10 matched 27 of 29 observations on our usual k-mesh, but so does always guessing steps. The cell's size is the largest numerical error that we found. In PBEsol tests of guests on Cu, Mo and Ru, terraces about 1.5 times as wide moved the binding by 0.01 to 0.12 eV, which is 5 to 40% of those over 0.1 eV. For cobalt, r²SCAN+rVV10 may be unreliable. Unlike PBEsol, RPBE and the LDA, it puts the fcc crystal below the hcp one in our runs, and its energies of steps on fcc Co(100) are 53 to 71% above PBEsol's."}], "members": [{"member": "the A step (close-packed, with a square microfacet) on Cu(111)", "note": "The binding is unusually sensitive to the k-mesh.", "r²SCAN+rVV10": 0.81, "PBEsol": 0.84, "RPBE": 0.65}, {"member": "the A step (close-packed, with a square microfacet) on Ru(0001)", "r²SCAN+rVV10": 0.78, "PBEsol": 0.76, "RPBE": 0.59}, {"member": "the B step (close-packed, with a triangular microfacet) on Cu(111)", "note": "The binding is unusually sensitive to the k-mesh.", "r²SCAN+rVV10": 0.82, "PBEsol": 0.85, "RPBE": 0.68}, {"member": "the B step (close-packed, with a triangular microfacet) on Ir(111)", "r²SCAN+rVV10": -0.06, "PBEsol": -0.05, "RPBE": -0.2}, {"member": "the B step (close-packed, with a triangular microfacet) on Rh(111)", "note": "This metal is nearly magnetic, and spin wasn't tried, so r²SCAN+rVV10's values may not be of its lowest state.", "r²SCAN+rVV10": 0.64, "PBEsol": 0.64, "RPBE": 0.48}, {"member": "the B step (close-packed, with a triangular microfacet) on Ru(0001)", "r²SCAN+rVV10": 0.78, "PBEsol": 0.76, "RPBE": 0.59}, {"member": "the B step (close-packed, with a triangular microfacet) on fcc Co(111)", "r²SCAN+rVV10": 0.49, "PBEsol": 0.6, "RPBE": 0.4}, {"member": "the step along [011] on Cu(100)", "r²SCAN+rVV10": 0.5, "PBEsol": 0.54, "RPBE": 0.38}, {"member": "the step along [1-11] on Mo(110)", "r²SCAN+rVV10": 0.82, "PBEsol": 0.8, "RPBE": 0.62}, {"member": "the step along [1-11] on W(110)", "note": "The guest that began in the foot moved by 1.2 Å, and so has largely left that site.", "r²SCAN+rVV10": 0.3, "PBEsol": 0.34, "RPBE": 0.16}], "agreement": {"margin": 0.05, "all methods": {"on_each_member's_sign": {"agree": 9, "disagree": 0, "too_close_to_tell": 1}, "on_each_pair's_order": {"agree": 33, "disagree": 0, "too_close_to_tell": 12}}, "PBEsol against r²SCAN+rVV10": {"on_each_member's_sign": {"agree": 9, "disagree": 0, "too_close_to_tell": 1}, "on_each_pair's_order": {"agree": 33, "disagree": 0, "too_close_to_tell": 12}, "mean_difference": 0.02, "mean_absolute_difference_as_percent_of_the_mean_size": 5.3, "mean_absolute_difference_in_changes_between_members_as_percent_of_their_mean_size": 14.1}, "RPBE against r²SCAN+rVV10": {"on_each_member's_sign": {"agree": 10, "disagree": 0}, "on_each_pair's_order": {"agree": 34, "disagree": 0, "too_close_to_tell": 11}, "mean_difference": -0.153, "mean_absolute_difference_as_percent_of_the_mean_size": 25.5, "mean_absolute_difference_in_changes_between_members_as_percent_of_their_mean_size": 12.8}}}]}